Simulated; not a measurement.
{"material": "Fm-3m Pd(110) on Cmc2₁ HfGeTe₄(010)", "family": "metals on semiconductors and insulators", "design": {"substrate": "HfGeTe4", "film": "Pd", "fit": 1}, "method": "One abrupt interface between two stoichiometric slabs in vacuum, at 0 K, with the film strained to the substrate. Indices are on the axes of each space group's standard setting. Each crystal was relaxed beforehand in r²SCAN+rVV10 in VASP. The learned potential PET-MAD ranked its faces and endings, and with D3 chose the arrangement, and but for magnetic metals and some other magnets set the film's thinning and inner displacements and each slab's far face, which DFT holds as they are. r²SCAN+rVV10 in our DFT code (PAW, 480 eV, dipole correction) relaxed up to 6 Å on each side of the interface, and the same atoms of each slab alone, for up to three pairs of endings. The values are those of the pair with the highest work of separation less the cost of its two cuts, which is the potential's less what the bare slabs gain in DFT. Band edges are those of the unstrained bulk crystals in HSE06, plus any spin–orbit shift from r²SCAN in VASP, lined up by the atoms' potentials in each slab's middle, and followed to the interface along any field there.", "check_against_measurements": {"summary": "The barriers were compared with published measurements on 249 pairs, whatever face was measured and with a pair's two barriers related by its measured gap, and were 0.45 eV off for electrons and 0.53 for holes (root mean square), with the largest misses on wide gaps. Their differences between two substrates under one metal beat predicting none, though for electrons only narrowly without the gaps of over 5 eV, but those between two metals on one substrate didn't: they were 0.44 eV off against 0.38, though 70% of those measured at 0.2 eV or more had the right sign. The works were compared with those of 62 pairs, mostly from liquid drops on ceramics or glass and then raised by 28% (the median by which the solid metals' calculated surface energies exceed their liquids' measured surface tensions), and were 0.76 J/m² too high on average, most of all on nitrides, SiC and diamond, and their differences were worse than predicting none (1.04 against 0.54 J/m²). The dipole is unchecked. Where two metals' barriers were calculated to differ by 0.65 eV or more, the measured difference was typically a third of that, so a ranking of metals is the calculation's, and may not hold in real contacts. The 25 electron barriers that were calculated at 0.6 eV or less, with 1.5 eV or more for holes, were 0.5 eV too low on average. About a fifth of the library was added after this comparison: most of its magnets, ordered alloys and semimetals, every crystal of over 24 atoms, and those with Pr, Nd or a noble gas. Eleven electron barriers with those metals, seven of them Cr's, were then 0.77 eV off, or 0.43 without Cr on BN, which was 2.2 eV too low. Three more were stopped unfinished.", "properties": {"electron barrier": {"bar": "missed, with an error in a change of substrate of 0.63 eV, against a bar of 0.40 and 1.31 for predicting no change", "least_change_taken_as_resolved": "0.65 eV"}, "hole barrier": {"bar": "missed, with an error in a change of substrate of 0.80 eV, against a bar of 0.40 and 1.71 for predicting no change", "least_change_taken_as_resolved": "0.8 eV"}}, "failed": {"a barrier's change between two metals on one substrate": "an error of 0.44 eV, against a bar of 0.40 and 0.38 for predicting no change", "work of separation": "an error in a change of 1.04 J/m², against a bar of 0.45 and 0.54 for predicting no change"}}, "known_limit": "Against measurements of liquid metals on crystals with a gap, this method's works of separation did worse than predicting no change. They are those of ideal, clean faces, and can be many times the measured ones, above all on diamond, SiC and nitrides. Our DFT code often warns that a k-mesh, which is shifted off Γ, lacks the crystal's symmetry. For 107 bulk crystals with that warning, the HSE06 gaps were within 0.1 eV of VASP's. Its effect on the slabs is untested.", "warnings": ["Spin–orbit coupling may close or invert HfGeTe₄'s gap, which these edges don't allow for, so they may be out by a few tenths of an eV.", "Nothing tests how far the two crystals would react in time, or whether this interface could be grown. Other faces, endings or oxygen contents can give very different values."], "caution": "Some of these results are doubtful; see the notes after them.", "substrate": {"formula": "HfGeTe4", "space_group": "Cmc2_1", "lattice_lengths_A": [3.98, 16.195, 11.036], "face": "(010)", "cells_in_the_ending": 1, "outer_planes_before_relaxing": "Te, Te at 1.3 Å, Te at 1.6 Å, Hf at 2.2 Å", "on_the_relaxed_bare_face": "each element's outermost atom lies at a depth of 0.0 Å for Te, 2.1 Å for Hf and 3.3 Å for Ge", "hse06_gap_eV": 0.65, "r2scan_rvv10_gap_without_spin_orbit_coupling_eV": 0.48, "spin_orbit_coupling_included": true, "bare_ionisation_energy_eV": 4.66, "bare_electron_affinity_eV": 4.01}, "film": {"formula": "Pd", "space_group": "Fm-3m", "lattice_lengths_A": [3.897, 3.897, 3.897], "face": "(110)", "cells_in_the_ending": 1, "outer_planes_before_relaxing": "Pd, Pd at 1.4 Å, Pd at 2.8 Å", "note": "The lattice lengths are the unstrained crystal's, and the bare levels the strained film's.", "bare_work_function_eV": 4.82}, "fit": "4 cells of Pd(110) on 1 of HfGeTe₄(010), with [001] along [100], in 43.9 Å² and 72 atoms; the film is strained by +2.1% and +0.1% in the plane and −1.0% along its normal", "values": {"electron_barrier_eV": 0.33, "hole_barrier_eV": 0.32, "work_of_separation_J_per_m2": 1.84, "shortest_distance_across_A": 2.56, "interface_dipole_eV": 0.48}, "standard_errors": {}, "definitions": {"electron_barrier_eV": "The substrate's conduction edge less the Fermi level.", "hole_barrier_eV": "The Fermi level less the substrate's valence edge.", "work_of_separation_J_per_m2": "The energy to part the interface into two relaxed slabs, with the film still strained.", "shortest_distance_across_A": "The shortest distance between an atom of the substrate and one of the film.", "interface_dipole_eV": "How far joining raises the film's levels against the substrate's, from where a common vacuum level puts them."}, "search": ["the learned potential PET-MAD, with D3's dispersion, relaxed 32 placings, and has a work of separation of 1.87 J/m² for this one", "HfGeTe₄ ends, before relaxing and in one cell of its face, in Te, Te at 1.3 Å, Te at 1.6 Å, Hf at 2.2 Å"], "other_endings": [], "bonding": "shortest distance across 2.56 Å (Pd–Te, the film's atom first); contacts within 1.17 times their covalent radii and 0.7 Å of both atoms' shortest: Pd–Te 20.5 per nm² at 2.56–2.74 Å, Pd–Hf 4.6 per nm² at 2.73–3.25 Å", "structure": {"cell_A": [[3.98, 0.0, 0.0], [0.0, 11.036, 0.0], [0.0, 0.0, 50.4]], "symbols": "Te Te Te Hf Te Ge Ge Te Hf Te Te Te Te Te Te Hf Te Ge Ge Te Hf Te Te Te Te Te Te Hf Te Ge Ge Te Hf Te Te Te Pd Pd Pd Pd Pd Pd Pd Pd Pd Pd Pd Pd Pd Pd Pd Pd Pd Pd Pd Pd Pd Pd Pd Pd Pd Pd Pd Pd Pd Pd Pd Pd Pd Pd Pd Pd", "substrate_atoms": 36, "positions_from_the_learned_potential_A": [[0.0, 10.69, 7.6], [0.0, 2.1, 8.85], [1.98, 8.02, 9.19], [1.99, 0.03, 9.73], [1.99, 4.68, 10.85], [3.98, 7.64, 10.95], [1.99, 2.11, 11.63], [3.98, 10.21, 11.74], [0.0, 5.53, 12.86], [0.0, 2.52, 13.38], [1.99, 7.59, 13.69], [1.99, 5.19, 15.02], [1.99, 10.71, 15.64], [1.99, 2.07, 16.97], [3.98, 8.04, 17.28], [3.98, 0.01, 17.8], [0.0, 4.68, 18.95], [1.99, 7.61, 19.03], [3.98, 2.09, 19.73], [1.99, 10.2, 19.8], [1.99, 5.53, 20.95], [1.99, 2.52, 21.48], [0.0, 7.59, 21.79], [3.98, 5.19, 23.12], [3.98, 10.71, 23.74], [3.98, 2.07, 25.07], [1.99, 8.04, 25.38], [1.99, 0.03, 25.85], [2.01, 4.66, 27.55], [0.0, 7.55, 27.13], [2.0, 1.91, 28.04], [3.98, 10.13, 27.73], [0.01, 5.94, 29.44], [0.01, 1.3, 29.87], [1.99, 8.06, 30.04], [1.97, 4.13, 30.97], [3.97, 8.13, 42.8], [1.98, 9.51, 41.56], [3.97, 8.14, 40.16], [1.98, 9.51, 38.81], [3.96, 8.13, 37.48], [1.97, 9.51, 36.08], [3.97, 8.15, 34.69], [1.98, 9.49, 33.29], [3.97, 8.11, 31.8], [3.97, 10.89, 42.8], [1.98, 1.24, 41.56], [3.97, 10.89, 40.16], [1.98, 1.24, 38.81], [3.96, 10.89, 37.48], [1.97, 1.22, 36.11], [3.97, 10.87, 34.72], [1.97, 1.2, 33.36], [3.97, 10.86, 31.99], [3.97, 2.61, 42.8], [1.98, 3.99, 41.56], [3.97, 2.62, 40.16], [1.98, 4.0, 38.81], [3.96, 2.62, 37.48], [1.97, 3.99, 36.16], [3.96, 2.58, 34.8], [1.97, 4.0, 33.55], [3.96, 2.62, 32.08], [3.97, 5.37, 42.8], [1.98, 6.75, 41.56], [3.97, 5.38, 40.16], [1.98, 6.75, 38.81], [3.96, 5.38, 37.48], [1.97, 6.78, 36.1], [3.96, 5.4, 34.82], [1.97, 6.8, 33.37], [3.96, 5.47, 32.1]], "relaxed_positions_A": [[0.0, 10.69, 7.6], [0.0, 2.1, 8.85], [1.98, 8.02, 9.19], [1.99, 0.03, 9.73], [1.99, 4.68, 10.85], [3.98, 7.64, 10.95], [1.99, 2.11, 11.63], [3.98, 10.21, 11.74], [0.0, 5.53, 12.86], [0.0, 2.52, 13.38], [1.99, 7.59, 13.69], [1.99, 5.19, 15.02], [1.99, 10.71, 15.64], [1.99, 2.07, 16.97], [3.98, 8.04, 17.28], [3.98, 0.01, 17.8], [0.0, 4.68, 18.95], [1.99, 7.61, 19.03], [3.98, 2.09, 19.73], [1.99, 10.2, 19.8], [1.99, 5.53, 20.95], [1.99, 2.52, 21.48], [0.0, 7.59, 21.79], [3.98, 5.19, 23.12], [3.98, 10.71, 23.74], [3.98, 2.07, 25.07], [1.99, 8.04, 25.38], [1.99, 0.03, 25.85], [1.99, 4.64, 27.54], [-0.0, 7.54, 27.14], [1.99, 1.93, 28.08], [3.98, 10.14, 27.72], [-0.0, 5.92, 29.45], [-0.0, 1.28, 29.93], [1.99, 8.02, 30.03], [1.98, 4.15, 31.02], [3.97, 8.13, 42.85], [1.98, 9.52, 41.61], [3.97, 8.14, 40.21], [1.98, 9.52, 38.86], [3.97, 8.14, 37.53], [1.98, 9.52, 36.12], [3.97, 8.16, 34.73], [1.98, 9.51, 33.32], [3.97, 8.15, 31.82], [3.97, 10.89, 42.85], [1.98, 1.24, 41.61], [3.97, 10.9, 40.21], [1.98, 1.24, 38.86], [3.97, 10.9, 37.53], [1.98, 1.23, 36.16], [3.97, 10.87, 34.77], [1.98, 1.22, 33.42], [3.97, 10.87, 32.06], [3.97, 2.62, 42.85], [1.98, 4.0, 41.61], [3.97, 2.62, 40.21], [1.98, 4.0, 38.86], [3.97, 2.62, 37.53], [1.98, 3.99, 36.2], [3.97, 2.6, 34.84], [1.98, 4.02, 33.6], [3.97, 2.61, 32.11], [3.97, 5.37, 42.85], [1.98, 6.76, 41.61], [3.97, 5.38, 40.21], [1.98, 6.76, 38.86], [3.97, 5.38, 37.53], [1.98, 6.78, 36.15], [3.97, 5.43, 34.86], [1.98, 6.81, 33.38], [3.97, 5.49, 32.15]], "largest_force_eV_per_A": 0.009}, "notes_on_the_results": {"warnings": ["The joined cell has rearranged, moving an atom of Te in HfGeTe₄ by 1.3 Å, and another search could end elsewhere."]}, "run_times": ["structure search with the learned potential PET-MAD and D3 (72 atoms): 90 s on 16 vCPUs (Intel Xeon).", "r²SCAN+rVV10 potentials and edges of a bulk crystal in our DFT code (12 atoms): 13 s on 16 vCPUs (Intel Xeon).", "HSE06 band edges of a bulk crystal in our DFT code (12 atoms): 47 s on 16 vCPUs (Intel Xeon).", "r²SCAN+rVV10 relaxation of a slab in our DFT code, 3 runs (36 to 72 atoms): 46 to 316 s each on 16 vCPUs (AMD EPYC, Intel Xeon).", "r²SCAN+rVV10 single point of a slab in our DFT code, 3 runs (36 to 72 atoms): 55 to 503 s each on 16 vCPUs (AMD EPYC, Intel Xeon)."]}